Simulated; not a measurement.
{"film": "amorphous In–Ga–Zn oxide (In:Ga:Zn = 10:1:1)", "defect": "one F in place of an O", "series": "F atoms in place of O in amorphous In–Ga–Zn oxide (In:Ga:Zn = 10:1:1), from site to site", "method": "Plane-wave PAW DFT in our DFT code, at the one k-point (¼, ¼, ¼) and at the film's own fixed lattice. r²SCAN found the structures, with the middle of a smooth cutoff at 330 eV in the searches and then at 540 eV. HSE06, DD-PBE0 and HISS are single points at those structures, at 510 eV. DD-PBE0 has 1/ε∞ = 0.25 of exact exchange, by the film's calculated ε∞, and HISS is a double range-separated hybrid. An even number of electrons was relaxed without spin, and then tested for a lower magnetic state in r²SCAN, but not in the hybrids. \"HSE06, relaxed\" is no single point, but has each structure converged again in HSE06. At each charge DFT relaxed starting structures about the site. Where a first round of those gave a form of the wanted sort, with an even number of electrons, a learned potential proposed more. The lowest form of that sort was taken, which needn't be the lowest in the cell. Where hops were searched, it then settled, step by step, into any lower minimum that it reaches with its charge kept, either over less than 0.2 eV or, if that minimum is no hop away, by a way no higher than its lowest hop. The film wasn't annealed about it. At +1 it's the ion F⁻ at the chosen O's site, or within 2.5 Å of it. At −1, r²SCAN searched for a form that traps two further electrons on metals, of which one lies within 4.2 Å of that site or of the ion. Where there is none, or the level (+1/−1) lies over the conduction edge, it's a shallow donor as far as this search shows, and any such trap is at most metastable. Its starts had the ion at or beside its site, so that form and level are for an ion that has had no time to diffuse away. Parting into a neutral vacancy and a distant ion is often lower, and is estimated apart, where both were calculated. That adds the vacancy's formation energy to that of the added ion that is its cell's lowest in r²SCAN, with no interaction or barrier. Charge 0 wasn't searched, since all three traps of one electron that we tested gave it to the band in a larger cell. A hop moves the defect by over 1.5 Å, or changes which anions are bonded to each other. It keeps its charge all the way, and in r²SCAN has a barrier back of at least 0.15 eV. Ways on which the charge leaves for a band weren't aimed at, and don't count. A move of under 2.5 Å counts only if the ion both loses a metal and gains one. Changing places with an O was hardly searched. A hop may only cross the void that it's in, and leaving that can take several times as much, so the lowest doesn't show how mobile it is. Its hops were aimed at places between the film's atoms. Most leave its own site vacant, though an O may move in. Those by way of a second vacancy, which may be far lower, weren't searched. A hop's barrier is r²SCAN's highest saddle over the start, with no zero-point energy or correction for images. Where it has several, those within 0.1 eV of that one were tested too, and some lower ones, as where its prefactor is large. Its rate adds the waiting time over any of them that lengthens the wait by a quarter or more in some method. An untested one may still be the slowest. A rate is along that one way, and counts no time in any minimum but the start. A hop's end may fall further. A single hop may be undone, so these aren't the activation energies of diffusion. Climbing-image nudged elastic bands (NEBs) ran towards the likeliest neighbouring minima. A saddle was sought at each hump, and any that converged was relaxed down both sides, until saddles, or NEBs with no hump, joined the two ends, or a few rounds had run. The lowest hops found are given, with each sort of end in turn. Rates are from harmonic transition-state theory with quantum modes and no thermal expansion, times Skodje and Truhlar's tunnelling factor for a parabolic barrier. A prefactor is one saddle's rate divided by exp(−barrier/kT), so it includes the zero-point energy, which the barrier leaves out. Every method's rate has r²SCAN's prefactor, in which any other mode within 15 cm⁻¹ of zero counts as 15. The modes are the whole cell's, at the lower cutoff. Structures and charges are r²SCAN's. A way that was still unjoined after a few rounds of NEBs was dropped, unless those put it under every joined hop, in which case more were run. In, Ga and Zn count as bonded to O, F or N within 2.65, 2.35 and 2.5 Å, and to Cl within 0.35 more. Two anions are bonded within 2.1 Å, or 2.3 with Cl. A metal's count of O leaves out an added O₂. Its bond to O is broken or made if it passes that length by 0.15 Å on both sides.", "film's_making": "The film is modelled by 7 cubic, periodic and stoichiometric cells of 177 atoms, with no surface and no hydrogen of their own. A learned potential cooled each from a melt, at 30 K/ps from 1,900 to 700 K, at no pressure. Most compositions were cooled more slowly, but those like this one then tend to crystallise. 1 more of this film's cells was dropped for beginning to crystallise. r²SCAN relaxed the cells to zero pressure, though a cube keeps a shear stress of about 1 GPa, and aged them: it put a vacancy (neutral, and +2) or a proton at each O, or a hydride beside each metal atom, relaxed, undid that and relaxed again, and kept any form that was over 0.04 eV lower with no O–O or metal–metal bond. A wider search can still find lower ones. A sputtered or ALD film isn't made so, and its structure may differ.", "known_errors": "At 14 sites of seven such defects in two compositions, r²SCAN's search was repeated with about twice the starts and paths. Two, of F and Cl in an O's place, found lower starts and hadn't ended. Of the others' 14 lowest barriers, eight stayed within 0.05 eV, and six fell, by 3 to 23%, so a lower hop is often missed. Converged again in cells four times as large, in r²SCAN at the lower cutoff, 13 barriers moved by 0.06 eV (root mean square; 4% of their mean), and one of them by about 20%. Another, which moves 26 atoms, didn't converge there. At the same structures, 94 r²SCAN barriers, none of them O₂'s, differed in VASP by 0.05 eV (root mean square; 4% of their mean), and the oxide ion's by 9%. Against the RPA at the same structures, 131 barriers of F, Cl, N₂ and the oxide ion differed by 8% in r²SCAN, 4% in HSE06, 5% in DD-PBE0 and 14% in HISS (root mean squares, over their mean of 1.3 eV). These defects' prefactors weren't tested, and nor was the harmonic approximation.", "lab_check": "We know of no measured barrier or rate that is surely this defect's, so these values are unchecked.", "cell": {"atoms": "In60 Ga6 Zn6 O105", "side_Å": 13.34, "film's_density_g/cm³": 6.57}, "site": "cell 1, site 141 (In4), an O that was chosen at random, apart from its cell's others", "charges": [{"charge": "+1", "start": {"it_is": "a fluoride ion", "its_anions": [{"atom": "F", "its_metals_(and_how_many_O_each_has)": "In at 2.24 Å (4 O), In at 2.30 Å (5 O), In at 2.33 Å (5 O), In at 2.39 Å (5 O)", "Bader_charge_e": -0.81}]}, "search": "18 relaxations at neighbouring places, 18 NEBs and 13 saddles, some of which may be the same", "hops": [{"hop": "F moves to another place", "its_move_Å": 2.65, "its_metals": {"kept": "In2", "lost": "In2", "gained": "In"}, "from_its_site_at_the_start_and_the_end_Å": [0.2, 2.6], "an_O_ends_within_1_Å_of_where_it_was": true, "saddles_on_the_way": 1, "film's_change": {"furthest_move": "O by 3.41 Å", "move_over_0.5_Å": "4 O, 1 F and 1 Zn", "bonds_broken": "6 In–O and 1 Zn–O", "bonds_made": "6 In–O, 1 Ga–O and 1 Zn–O"}, "saddle": {"its_unstable_mode_moves_most": "O", "its_anions": [{"atom": "F", "its_metals_(and_how_many_O_each_has)": "In at 2.08 Å (5 O), In at 2.14 Å (5 O)", "Bader_charge_e": -0.8}], "moving_O's_metals": "In at 2.03 Å (5 O), In at 2.16 Å (5 O), In at 2.41 Å (6 O), In at 2.50 Å (6 O)", "atoms_within_3.5_Å_of_the_moving_O_xyz": "O 0.00 0.00 0.00; In 1.06 -0.70 -1.59; In -1.85 0.49 -1.01; In -0.50 -2.16 0.95; O -2.03 0.91 1.06; In 2.01 0.51 1.39; O 0.96 -1.18 2.15; In -0.72 2.61 0.89; O 0.75 -2.68 -0.65; O -0.64 0.43 -2.76; O 2.77 -0.76 -0.22; O 0.52 1.76 2.38; F 2.05 1.15 -2.05; In -0.66 0.01 3.14; O -1.54 2.64 -1.09", "imaginary_wavenumber_cm⁻¹": 104}, "end": {"it_is": "a fluoride ion", "its_anions": [{"atom": "F", "its_metals_(and_how_many_O_each_has)": "In at 2.14 Å (5 O), In at 2.21 Å (5 O), In at 2.59 Å (6 O)", "Bader_charge_e": -0.82}]}, "end_over_the_start_eV": {"r²SCAN": 0.08, "HSE06": -0.03, "DD-PBE0": -0.04, "HISS": -0.18, "HSE06, relaxed": -0.02}, "barrier_eV": {"r²SCAN": 2.22, "HSE06": 2.2, "DD-PBE0": 2.21, "HISS": 2.24, "HSE06, relaxed": 2.19}, "barrier's_range_across_methods": {"eV": 0.05, "percent_of_their_mean": 2}, "zero-point_change_eV": 0.01, "rates": {"100 °C": {"prefactor_THz": 30.0, "log10_of_the_rate_per_second": {"r²SCAN": -16.6, "HSE06": -16.3, "DD-PBE0": -16.3, "HISS": -16.8, "HSE06, relaxed": -16.2}, "range_in_decades": 0.7}, "250 °C": {"prefactor_THz": 36.0, "log10_of_the_rate_per_second": {"r²SCAN": -7.9, "HSE06": -7.7, "DD-PBE0": -7.7, "HISS": -8.1, "HSE06, relaxed": -7.6}, "range_in_decades": 0.5}, "400 °C": {"prefactor_THz": 39.0, "log10_of_the_rate_per_second": {"r²SCAN": -3.1, "HSE06": -2.9, "DD-PBE0": -2.9, "HISS": -3.2, "HSE06, relaxed": -2.8}, "range_in_decades": 0.4}}}], "barriers_of_the_other_hops_that_were_found,_in_r²SCAN_at_the_lower_cutoff_eV": [2.57, 3.11, 3.49], "notes": ["r²SCAN's search also met a minimum 0.99 eV under the start, with the defect 3.2 Å away and 2 of the atoms moved by over 0.5 Å."]}], "note_on_the_runs": "A run of rough relaxations has up to four, with the time of all and the steps of the longest.", "run_times": ["rough r²SCAN relaxations of a search, in our DFT code, 5 runs (177 atoms): 404 to 1,748 s each on 4 vCPUs (AMD EPYC, Intel Xeon).", "rough r²SCAN bands, with their saddles and descents, in our DFT code, 18 runs (177 atoms): 614 to 4,228 s each on 4 vCPUs (AMD EPYC, AMD EPYC 9755, Intel Xeon).", "r²SCAN saddle search and single point, in our DFT code (177 atoms): 475 s on 8 vCPUs (AMD EPYC 9755).", "single points in HSE06, DD-PBE0, HISS, with the search for lower states, in our DFT code, 2 runs (177 atoms): 45 to 53 s each on one H100.", "HSE06 saddle search and single point, in our DFT code (177 atoms): 33 s on one H100.", "r²SCAN relaxation and single point, in our DFT code (177 atoms): 294 s on 8 vCPUs (AMD EPYC 9755).", "HSE06 relaxation and single point, in our DFT code (177 atoms): 24 s on one H100.", "the whole cell's rough r²SCAN force constants, by finite differences, in our DFT code, 2 runs (177 atoms): 227 to 240 s each on one H100."]}